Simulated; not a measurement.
{"reaction": "Ga(C5Me5)3 → Ga(C5Me5)2 + C5Me5", "what": "Loss of C5Me5 from tris(pentamethylcyclopentadienyl)gallium as a radical, in the gas", "ligands": {"C5Me5": "pentamethylcyclopentadienyl"}, "about": "Each species is calculated as one uncharged molecule in vacuum, in its lowest form found, whatever its form in a real solid, liquid or vapour. Molecules are chosen to fill series, and some have never been made.", "series": ["Loss of C5Me5 from M(C5Me5)3 as a radical, in the gas", "Loss of X from GaX3 as a radical, in the gas"], "method": {"program": "The DFT code, in Gaussian basis sets, with all electrons and scalar relativity (X2C).", "structures": "Shapes, conformers and spins were searched with the learned potential OrbMol-v2. The lowest few of each spin were then relaxed in PBE0-D3(BJ), which also gave the harmonic vibrations. That used x2c-TZVPPall on C and H, and the energies' basis on other atoms."}, "no_result": "No intact minimum of Ga(C5Me5)3 was found: in PBE0-D3(BJ) it rearranged as it relaxed, with 6 C–C bonds broken and 6 C–C bonds formed. No intact minimum of Ga(C5Me5)2 was found: in PBE0-D3(BJ) it rearranged as it relaxed, with 1 C–Ga bond broken.", "run_times": ["search over shapes, conformers and spins, with the learned potential OrbMol-v2, 3 runs (25 to 76 atoms): 55 to 558 s each on 4 vCPUs (AMD EPYC).", "PBE0-D3(BJ) relaxations and vibrations, in the DFT code (76 atoms): 143 s on one H200.", "PBE0-D3(BJ) relaxations and vibrations, in the DFT code (51 atoms): 760 s on 32 vCPUs (AMD EPYC).", "PBE0-D3(BJ) relaxations and vibrations, in the DFT code (25 atoms): 180 s on 8 vCPUs (AMD EPYC).", "single points in four functionals, with PBE0's charges and bond orders, in the DFT code (25 atoms): 133 s on 8 vCPUs (AMD EPYC)."]}